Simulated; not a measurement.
{"property": "how strain changes a point defect's energies", "host": "wurtzite AlN", "formula": "AlN", "defect": "B on a site of Al paired with Ge on a site of Al", "symbol": "B_Al–Ge_Al", "method": "Plane-wave PAW DFT, in a supercell of 160 sites with one k-point away from Γ, Gaussian smearing of 0.01 eV and no symmetry, at 0 K and without vibrations, dispersion or spin–orbit coupling. Each charge starts from its own lowest site, structure and spin, which a search of many sites, rebonded shapes and random moves had found in r²SCAN and HSE06, without strain and with an older build. HSE06 relaxed the atoms to 0.005 eV/Å without strain, and to 0.01 at each strain of the series. DD-r²SCAN and r²SCAN each moved the atoms again, without strain. Each method has its own lattice and elastic constants, and its cutoff's middle is 510 eV in HSE06, 570 eV in DD-r²SCAN and 570 eV in r²SCAN. DD-r²SCAN is a dielectric-dependent global hybrid on r²SCAN, whose 23.6% of exact exchange is the inverse of r²SCAN's optical permittivity. G₀W₀ gives only the slope of the host's gap, on r²SCAN's orbitals and lattice and among 6×6×2 k-points, and warned that its gap or screening isn't converged. Each relaxed cell was searched for lower electronic states. A strained one starts from the unstrained structure and magnetic order, so another form may come lower under strain. Dipoles come from the stress less the perfect supercell's, averaged over the defect's own symmetry. Charged formation energies have Kumagai and Oba's correction, with r²SCAN's static permittivity and its slope in the strain. Their dipoles take the band edge's own slope, in place of the program's estimated offset.", "known_error": "Against measurements, and as a share of their mean size, HSE06 missed the volumes of 12 dopants in Si, Ge, GaAs and diamond by 20% on average, the pressure shifts of 16 levels in Si, Ge, GaAs and InP by 19%, and the traceless dipoles of 6 defects in Si and diamond by 26%, with every clear sign right. Most of those levels' shifts are largely the band's own. No other host was checked, and so no oxide or nitride.", "definitions": "Strain and stress are positive in tension. The conventional cell's a lies along x and its b in the plane of x and y, and tensors are listed as xx, yy, zz, yz, xz and xy. The elastic dipole is minus the formation energy's slope in the strain, with the atoms' chemical potentials fixed. The relaxation volume is that energy's slope in the pressure, where 1 Å³ is 6.24 meV/GPa. It's the crystal's change of volume at a fixed number of sites. An atom's listed neighbours are only its nearest, and may leave out bonds that are over about a tenth longer. A charged defect's values depend on where its electrons go, and have the Fermi level tied to the valence band's top unless they name the conduction band. Where a strain splits either edge, dipoles and slopes take its mean, while the series takes the highest valence state and the lowest conduction one. Under biaxial strain the crystal is a film on the named plane with a free face, and under uniaxial stress a bar along the named direction with free sides, both by linear elasticity. Slopes are for the printed orientation under each equivalent plane or direction. The series takes at each sign the one that lowers the energy most, as if the defect could turn. Each charge is oriented and turned by itself, so the difference of two charges' printed slopes needn't be a level's. The values hold only for the printed form and its copies under the host's symmetry. Any form on an unlike site or along an unlike bond (basal instead of along c, or the reverse) wasn't strained, though it can lie close in energy and have slopes of the other sign.", "notes": [], "host_crystal": {"space_group": "P6_3mc", "a_b_c_Å": {"HSE06": [3.105, 3.105, 4.968], "DD-r²SCAN": [3.094, 3.094, 4.951], "r²SCAN": [3.107, 3.107, 4.979]}, "volume_per_atom_Å3": {"HSE06": 10.37, "DD-r²SCAN": 10.26, "r²SCAN": 10.41}, "bulk_modulus_GPa": {"HSE06": 212, "DD-r²SCAN": 220, "r²SCAN": 210}, "elastic_constants_in_HSE06_GPa": {"C11": 406, "C12": 140, "C13": 110, "C33": 381, "C44": 123, "C66": 133}, "band_gap_eV": {"HSE06": 5.62, "DD-r²SCAN": 6.79, "r²SCAN": 4.91}, "gap_under_pressure_meV_per_GPa": {"HSE06": 43.7, "DD-r²SCAN": 43.8, "r²SCAN": 42.1, "G₀W₀": 47.5}, "dipole_to_add_per_unit_charge_for_the_conduction_band_in_HSE06_eV": [12.2, 12.2, 4.4, 0.0, 0.0, 0.0]}, "states": [{"charge": 1, "net_spin_μB": 0, "structure_in_HSE06": {"point_group_within_0.1_Å": "m", "in_words": "One Ge has 4 N at 1.85 to 1.90 Å, and lies on a site of Al, which in the perfect crystal has 4 neighbours at a mean 1.89 Å. One B has 4 N at 1.63 to 1.76 Å, and lies on a site of Al, which in the perfect crystal has 4 neighbours at a mean 1.89 Å.", "nearest_atoms_Å": ["Ge -0.78 -0.45 -1.24", "B 0.78 0.45 1.24", "N 0.73 0.42 2.87", "N 0.74 2.00 0.68", "N 2.10 -0.36 0.68", "N -0.66 -0.38 0.66", "N 0.71 0.41 -1.91", "N -0.81 -2.22 -1.85", "N -2.33 0.41 -1.85"]}, "Bader_charges_and_volumes_in_HSE06": "Ge +2.10 e and 8.4 Å³; B +2.17 e and 2.1 Å³; the perfect host's Al +2.48 e and 3.7 Å³; the perfect host's N -2.48 e and 17.0 Å³", "elastic_dipole_eV": {"HSE06": [-16.7, -17.3, -6.2, -0.1, -0.1, 0.5], "DD-r²SCAN": [-17.0, -17.7, -6.4, 0.0, -0.1, 0.6], "r²SCAN": [-15.8, -16.5, -5.4, 0.0, 0.0, 0.6]}, "relaxation_volume_Å3": {"HSE06": -9.8, "DD-r²SCAN": -9.6, "r²SCAN": -9.3}, "relaxation_volume_with_the_Fermi_level_at_the_conduction_band_Å3": {"HSE06": -2.8, "DD-r²SCAN": -2.6, "r²SCAN": -2.5}, "slopes_of_the_formation_energy": {"meV_per_%_of_biaxial_strain": {"(0 0 1)": {"HSE06": 304, "DD-r²SCAN": 311, "r²SCAN": 294}}, "meV_per_%_of_strain_under_uniaxial_stress": {"[1 0 0], [1 1 0]": {"HSE06": 104, "DD-r²SCAN": 106, "r²SCAN": 100}, "[0 1 0]": {"HSE06": 115, "DD-r²SCAN": 119, "r²SCAN": 114}}}}, {"charge": -1, "net_spin_μB": 0, "structure_in_HSE06": {"point_group_within_0.1_Å": "m", "in_words": "One B has 1 N at 1.38 Å and 2 N at 1.56 Å, and lies 0.67 Å from a site of Al, which in the perfect crystal has 4 neighbours at a mean 1.89 Å. One Ge has 3 N at 1.98 to 2.03 Å, and lies on a site of Al, which in the perfect crystal has 4 neighbours at a mean 1.89 Å. One N lies between the sites, with 1 B at 1.38 Å and 2 Al at 1.84 Å. A site of N, which in the perfect crystal has 4 neighbours at a mean 1.89 Å, is empty, with 1 Ge at 1.79 Å, 2 Al at 1.87 to 1.89 Å and 1 B at 1.97 Å from its middle.", "nearest_atoms_Å": ["B -0.64 0.37 -1.43", "Ge 1.38 -0.81 1.06", "N -0.68 0.40 -0.05", "N -1.55 -0.71 -2.09", "N -0.16 1.71 -2.09", "Al -0.13 1.85 0.95", "Al -1.65 -0.81 0.95", "N 1.54 -2.69 0.44", "N 3.07 0.01 0.44", "N 1.59 -0.92 3.08"]}, "Bader_charges_and_volumes_in_HSE06": "B +2.18 e and 2.2 Å³; Ge +1.10 e and 14.1 Å³; N -2.35 e and 14.6 Å³", "elastic_dipole_eV": {"HSE06": [11.7, 2.0, 0.1, -1.8, 3.1, -8.4], "DD-r²SCAN": [12.3, 2.1, 0.4, -1.9, 3.4, -8.9], "r²SCAN": [12.2, 2.3, 0.1, -1.8, 3.1, -8.6]}, "relaxation_volume_Å3": {"HSE06": 3.3, "DD-r²SCAN": 3.4, "r²SCAN": 3.5}, "relaxation_volume_with_the_Fermi_level_at_the_conduction_band_Å3": {"HSE06": -3.7, "DD-r²SCAN": -3.7, "r²SCAN": -3.2}, "slopes_of_the_formation_energy": {"meV_per_%_of_biaxial_strain": {"(0 0 1)": {"HSE06": -137, "DD-r²SCAN": -141, "r²SCAN": -145}}, "meV_per_%_of_strain_under_uniaxial_stress": {"[1 0 0], [0 1 0]": {"HSE06": -111, "DD-r²SCAN": -116, "r²SCAN": -115}, "[1 1 0]": {"HSE06": 77, "DD-r²SCAN": 82, "r²SCAN": 76}}}}], "levels": [{"transition": "(+1/-1)", "notes": ["These charges' lowest forms are different centres, on unlike sites, along unlike axes or with their parts exchanged. So this level and its shifts hold only if the defect can move from one to the other."], "above_the_valence_band_eV": {"HSE06": 4.49, "DD-r²SCAN": 5.1, "r²SCAN": 3.86}, "growth_of_its_distance_from_the_valence_band_meV_per_GPa": {"HSE06": 41, "DD-r²SCAN": 40, "r²SCAN": 40}, "growth_of_its_distance_from_the_conduction_band_meV_per_GPa": {"HSE06": 3, "DD-r²SCAN": 3, "r²SCAN": 2}}], "agreement_of_the_methods": "Each of the defect's volumes and slopes has 3 methods. Of the 11 that aren't close to zero, they agree on every sign, and their range is a median 6% of the largest size. They agree on the order of the charges' volumes. With r²SCAN in a supercell of 320 sites with its own shape and k-point, the relaxation volume of the charge +1 is -9.3 Å³ against -9.3, which differs by 0% of the host's volume per atom. Its dipole's components change by up to 0.1 eV and its principal values by 0.1, of at most 16.9. With r²SCAN in a supercell of 320 sites with its own shape and k-point, the relaxation volume of the charge -1 is 3.5 Å³ against 3.5, which differs by 0% of the host's volume per atom. Its dipole's components change by up to 0.3 eV and its principal values by 0.3, of at most 17.9.", "series_in_HSE06": {"hydrostatic_pressure": {"volume_change_%": [-1.5, 0.0, 1.5], "pressure_GPa": [3.27, 0.0, -3.08], "band_gap_eV": [5.761, 5.623, 5.485], "charge_+1": {"change_in_formation_energy_meV": [-195, 0, 190], "the_same_at_the_conduction_band_meV": [-57, 0, 53], "mean_distance_from_Ge_to_its_4_nearest_N_Å": [1.869, 1.876, 1.884], "mean_distance_from_B_to_its_4_nearest_N_Å": [1.661, 1.67, 1.679]}, "charge_-1": {"change_in_formation_energy_meV": [59, 0, -69], "mean_distance_from_B_to_its_1_nearest_N_Å": [1.38, 1.383, 1.385], "mean_distance_from_Ge_to_its_3_nearest_N_Å": [1.989, 2.0, 2.012]}, "(+1/-1)_between_different_centres_above_the_valence_band_eV": [4.615, 4.488, 4.358]}, "biaxial_strain_on_(0 0 1)": {"strain_%": [-2.0, -1.0, 0.0, 1.0, 2.0], "stress_GPa": [-10.51, -5.05, 0.0, 4.65, 8.92], "volume_change_per_unit_strain": 1.42, "band_gap_eV": [6.014, 5.84, 5.623, 5.405, 5.189], "rise_of_the_valence_top_beyond_its_mean_slope_meV": [28, -2, 0, -4, -15], "charge_+1": {"change_in_formation_energy_meV": [-595, -310, 0, 294, 571], "the_same_at_the_conduction_band_meV": [-203, -92, 0, 76, 137], "mean_distance_from_Ge_to_its_4_nearest_N_Å": [1.863, 1.87, 1.876, 1.883, 1.89], "mean_distance_from_B_to_its_4_nearest_N_Å": [1.651, 1.66, 1.67, 1.68, 1.691]}, "charge_-1": {"change_in_formation_energy_meV": [141, 113, 0, -154, -342], "mean_distance_from_B_to_its_1_nearest_N_Å": [1.387, 1.384, 1.383, 1.383, 1.383], "mean_distance_from_Ge_to_its_3_nearest_N_Å": [1.972, 1.986, 2.0, 2.016, 2.034]}, "(+1/-1)_between_different_centres_above_the_valence_band_eV": [4.855, 4.699, 4.488, 4.264, 4.031]}, "uniaxial_stress_along_[1 0 0]_unless_another_is_named": {"strain_%": [-1.0, 0.0, 1.0], "stress_GPa": [-3.53, 0.0, 3.35], "volume_change_per_unit_strain": 0.51, "band_gap_eV": [5.698, 5.623, 5.544], "charge_+1": {"direction": ["[0 1 0]", null, "[1 0 0]"], "change_in_formation_energy_meV": [-116, 0, 101], "the_same_at_the_conduction_band_meV": [-40, 0, 23], "mean_distance_from_Ge_to_its_4_nearest_N_Å": [1.874, 1.876, 1.879], "mean_distance_from_B_to_its_4_nearest_N_Å": [1.667, 1.67, 1.674]}, "charge_-1": {"direction": ["[1 1 0]", null, "[1 0 0]"], "change_in_formation_energy_meV": [-80, 0, -116], "mean_distance_from_B_to_its_1_nearest_N_Å": [1.382, 1.383, 1.382], "mean_distance_from_Ge_to_its_3_nearest_N_Å": [1.994, 2.0, 2.005]}, "(+1/-1)_between_different_centres_above_the_valence_band_eV": [4.506, 4.488, 4.379]}}, "run_times": ["HSE06 relaxation and search for lower states of the perfect supercell, in the DFT code (160 atoms): 27 s on one H200.", "HSE06 relaxation and search for lower states, in the DFT code, 2 runs (160 atoms): 751 to 871 s each on 8 vCPUs (Intel Xeon).", "HSE06 relaxations and searches for lower states under strain of the perfect supercell, in the DFT code, 4 runs (160 atoms): 36 to 61 s each on one H200.", "HSE06 relaxations and searches for lower states under strain of the perfect supercell, in the DFT code (160 atoms): 39 s on one H100.", "HSE06 relaxations and searches for lower states under strain, in the DFT code, 2 runs (160 atoms): 7,398 to 17,067 s each on 8 vCPUs (Intel Xeon).", "DD-r²SCAN relaxation and search for lower states of the perfect supercell, in the DFT code (160 atoms): 27 s on one H200.", "DD-r²SCAN relaxation and search for lower states, in the DFT code, 2 runs (160 atoms): 32 to 56 s each on one H100.", "r²SCAN relaxation and search for lower states of the perfect supercell, in the DFT code (160 atoms): 79 s on 8 vCPUs (AMD EPYC).", "r²SCAN relaxation and search for lower states, in the DFT code, 2 runs (160 atoms): 103 to 238 s each on 8 vCPUs (AMD EPYC, Intel Xeon).", "r²SCAN relaxation and search for lower states of the perfect supercell, in the DFT code (320 atoms): 138 s on 16 vCPUs (AMD EPYC).", "r²SCAN relaxation and search for lower states, in the DFT code, 2 runs (320 atoms): 354 to 588 s each on 16 vCPUs (Intel Xeon)."]}